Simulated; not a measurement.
{"material": "Fd-3m Gd₂Ti₂O₇(100) on Cmcm CaSO₄(010)", "family": "junctions of semiconductors and insulators", "design": {"substrate": "CaSO4", "film": "Gd2Ti2O7", "fit": 1}, "method": "One abrupt interface between two stoichiometric slabs in vacuum, at 0 K, with the film strained to the substrate. Indices are on the axes of each space group's standard setting. Each crystal was relaxed beforehand in r²SCAN+rVV10 in VASP. The learned potential PET-MAD ranked its faces and endings, and with D3 chose the arrangement, and but for magnetic metals and some other magnets set the film's thinning and inner displacements and each slab's far face, which DFT holds as they are. r²SCAN+rVV10 in our DFT code (PAW, 480 eV, dipole correction) relaxed up to 6 Å on each side of the interface, and the same atoms of each slab alone, for up to three pairs of endings. The values are those of the pair with the highest work of separation less the cost of its two cuts, which is the potential's less what the bare slabs gain in DFT. Band edges are those of the unstrained bulk crystals in HSE06, plus any spin–orbit shift from r²SCAN in VASP, lined up by the atoms' potentials in each slab's middle, and followed to the interface along any field there.", "check_against_measurements": {"summary": "The valence offsets were compared with published measurements on 103 pairs, whatever face was measured, and the conduction offsets on 40, many of them derived from measured gaps. They were 0.91 and 0.93 eV off (root mean square). Half of the valence offsets were within 0.38 eV, but 19 missed by over 1 eV, and the worst by 3.9 eV. Sorted afterwards, those with a face that is said to be made neutral by a partly filled plane, or with a warning of a field, did no better than predicting no change, and those with a gap of over 6 eV were about 1.2 eV off. The work and the dipole are unchecked. About a fifth of the library was added after this comparison: most of its magnets, ordered alloys and semimetals, every crystal of over 24 atoms, and those with Pr, Nd or a noble gas.", "properties": {"valence offset": {"bar": "missed, with a mean error in a change of 0.92 eV, against a bar of 0.35 and 1.76 for predicting no change", "least_change_taken_as_resolved": "0.95 eV"}, "conduction offset": {"bar": "missed, with a mean error in a change of 0.70 eV, against a bar of 0.35 and 1.42 for predicting no change", "least_change_taken_as_resolved": "0.95 eV"}}}, "known_limit": "Where our DFT code holds a lanthanide's 4f shell in the core, it uses pslibrary's PAW files with an added f projector. That projector was set by agreement with VASP, so a repeat in VASP isn't wholly independent.", "warnings": ["The 4f electrons of Gd are held in the core, as for a trivalent atom, by pslibrary's PAW files with an added f projector that was set by agreement with VASP.", "Nothing tests how far the two crystals would react in time, or whether this interface could be grown. Other faces, endings or oxygen contents can give very different values."], "caution": "Some of these results are doubtful; see the notes after them.", "substrate": {"formula": "CaSO4", "space_group": "Cmcm", "lattice_lengths_A": [6.945, 6.18, 6.971], "face": "(010)", "cells_in_the_ending": 1, "outer_planes_before_relaxing": "O₂, CaS at 0.9 Å, O₂ at 1.2 Å, O₂ at 1.8 Å", "on_the_relaxed_bare_face": "each element's outermost atom lies at a depth of 0.0 Å for O, 0.8 Å for S and 0.9 Å for Ca", "hse06_gap_eV": 8.22, "r2scan_rvv10_gap_without_spin_orbit_coupling_eV": 6.95, "spin_orbit_coupling_included": false, "bare_ionisation_energy_eV": 8.54, "bare_electron_affinity_eV": 0.33}, "film": {"formula": "Gd2Ti2O7", "space_group": "Fd-3m", "lattice_lengths_A": [10.132, 10.132, 10.132], "face": "(100)", "cells_in_the_ending": 1, "outer_planes_before_relaxing": "O, GdTi at 1.3 Å, O at 2.1 Å, O₄ at 2.5 Å (the cut goes through a plane of O₅, and leaves it partly filled, with O)", "on_the_relaxed_bare_face": "each element's outermost atom lies at a depth of 0.0 Å for O, 1.2 Å for Gd and 1.3 Å for Ti", "note": "The lattice lengths are the unstrained crystal's, and the bare levels the strained film's.", "hse06_gap_eV": 4.49, "r2scan_rvv10_gap_without_spin_orbit_coupling_eV": 3.29, "spin_orbit_coupling_included": true, "bare_ionisation_energy_eV": 7.03, "bare_electron_affinity_eV": 2.54}, "fit": "1 cell of Gd₂Ti₂O₇(100) on 1 of CaSO₄(010), with [01-1] along [100], in 48.4 Å² and 160 atoms; the film is strained by −2.7% and −3.1% in the plane and +2.0% along its normal", "values": {"valence_offset_eV": 1.7, "conduction_offset_eV": -2.02, "work_of_separation_J_per_m2": 0.92, "shortest_distance_across_A": 2.19, "interface_dipole_eV": 0.19, "alignment": "straddling (type I), with the lower conduction edge in Gd₂Ti₂O₇ and the higher valence edge in Gd₂Ti₂O₇"}, "standard_errors": {}, "definitions": {"valence_offset_eV": "The film's valence edge less the substrate's.", "conduction_offset_eV": "The film's conduction edge less the substrate's.", "work_of_separation_J_per_m2": "The energy to part the interface into two relaxed slabs, with the film still strained.", "shortest_distance_across_A": "The shortest distance between an atom of the substrate and one of the film.", "interface_dipole_eV": "How far joining raises the film's levels against the substrate's, from where a common vacuum level puts them."}, "search": ["the learned potential PET-MAD, with D3's dispersion, relaxed 32 placings of 2 pairs of endings, and has a work of separation of 1.02 J/m² for this one", "CaSO₄ ends, before relaxing and in one cell of its face, in O₂, CaS at 0.9 Å, O₂ at 1.2 Å, O₂ at 1.8 Å", "Gd₂Ti₂O₇ ends, before relaxing and in one cell of its face, in O, GdTi at 1.3 Å, O at 2.1 Å, O₄ at 2.5 Å (the cut goes through a plane of O₅, and leaves it partly filled, with O)", "the potential has no spin, and was given Y in place of Gd"], "other_endings": ["in the same DFT with Gd₂Ti₂O₇ ending in O₂, GdTi at 1.3 Å, O at 2.1 Å, O₃ at 2.5 Å (the cut goes through a plane of O₅, and leaves it partly filled, with O₂), which ranks 0.08 J/m² behind: valence offset −0.55 eV, conduction offset −4.27 eV, dipole −0.01 eV and work of separation 0.86 J/m², with a bare ionisation energy of 9.08 eV for Gd₂Ti₂O₇ and Gd–O nearest across (its joined cell's furthest atom, of O, moved 0.69 Å)"], "bonding": "shortest distance across 2.19 Å (O–Ca, the film's atom first); contacts within 1.17 times their covalent radii and 0.7 Å of both atoms' shortest: O–Ca 2.1 per nm² at 2.19 Å, Gd–O 4.1 per nm² at 2.51–2.71 Å", "structure": {"cell_A": [[6.945, 0.0, 0.0], [0.0, 6.971, 0.0], [0.0, 0.0, 56.0]], "symbols": "O O Ca S O O O O S Ca O O O O Ca S O O O O S Ca O O O O Ca S O O O O S Ca O O O O Ca S O O O O S Ca O O O O Ca S O O O O S Ca O O O O Ca S O O O O S Ca O O O Gd Ti O O O O O O Gd Gd Ti Ti O O O O O O O Gd Gd Ti Ti O O O O O O O Gd Gd Ti Ti O O O O O O O Gd Gd Ti Ti O O O O O O O Gd Gd Ti Ti O O O O O O O Gd Gd Ti Ti O O O O O O O Gd Gd Ti Ti O O O O O O Gd Ti O", "substrate_atoms": 72, "positions_from_the_learned_potential_A": [[2.24, 1.74, 7.5], [4.7, 1.75, 7.49], [6.94, 1.74, 8.38], [3.47, 1.74, 8.3], [0.01, 4.02, 8.59], [6.95, 6.42, 8.58], [3.48, 2.94, 9.21], [3.48, 0.54, 9.2], [0.0, 5.22, 9.43], [3.47, 5.23, 9.7], [1.19, 5.23, 10.34], [5.75, 5.22, 10.33], [5.76, 1.74, 10.57], [1.19, 1.74, 10.57], [3.47, 1.74, 11.38], [0.0, 1.74, 11.45], [3.47, 4.04, 11.78], [3.47, 6.41, 11.78], [0.0, 2.93, 12.33], [0.0, 0.56, 12.34], [3.47, 5.23, 12.67], [6.94, 5.23, 12.63], [4.66, 5.23, 13.54], [2.28, 5.23, 13.54], [2.28, 1.74, 13.67], [4.66, 1.74, 13.67], [0.0, 1.74, 14.53], [3.47, 1.74, 14.55], [0.0, 4.05, 14.87], [0.0, 6.41, 14.87], [3.47, 2.92, 15.43], [3.47, 0.56, 15.43], [0.0, 5.23, 15.76], [3.47, 5.23, 15.77], [1.19, 5.23, 16.63], [5.76, 5.23, 16.63], [5.76, 1.74, 16.76], [1.19, 1.74, 16.76], [3.47, 1.74, 17.62], [0.0, 1.74, 17.64], [3.47, 4.05, 17.96], [3.47, 6.41, 17.96], [0.0, 2.92, 18.52], [0.0, 0.56, 18.52], [3.47, 5.23, 18.85], [0.0, 5.23, 18.86], [4.66, 5.23, 19.72], [2.28, 5.23, 19.72], [2.28, 1.74, 19.85], [4.66, 1.74, 19.85], [0.01, 1.7, 20.72], [3.47, 1.74, 20.72], [0.0, 4.0, 21.13], [0.0, 6.37, 21.09], [3.47, 2.92, 21.62], [3.47, 0.56, 21.6], [0.02, 5.2, 22.0], [3.51, 5.22, 21.92], [1.23, 5.21, 22.85], [5.79, 5.22, 22.89], [5.64, 1.61, 23.37], [1.06, 1.59, 23.16], [3.34, 1.76, 23.79], [6.89, 1.76, 24.12], [3.5, 4.04, 24.28], [3.52, 6.39, 23.93], [0.04, 3.04, 24.82], [0.03, 0.69, 25.2], [3.47, 5.34, 24.97], [0.06, 5.24, 25.14], [4.7, 5.48, 25.82], [2.26, 5.49, 25.78], [0.37, 4.19, 48.51], [5.49, 3.95, 47.24], [1.63, 4.35, 47.25], [2.07, 5.96, 46.6], [5.23, 5.82, 46.32], [3.17, 3.35, 46.76], [0.74, 1.35, 46.05], [0.38, 4.11, 45.97], [5.24, 2.52, 45.59], [0.16, 6.35, 45.25], [3.63, 6.18, 44.92], [3.48, 2.72, 44.92], [0.1, 2.47, 44.85], [1.79, 2.67, 43.92], [1.74, 6.13, 43.72], [3.78, 1.18, 43.86], [6.59, 4.0, 43.54], [6.63, 1.1, 43.64], [3.79, 4.15, 43.9], [5.09, 6.13, 43.1], [1.68, 0.86, 42.37], [1.64, 4.41, 42.39], [5.24, 4.38, 42.39], [5.16, 0.88, 42.35], [5.13, 2.63, 41.57], [1.65, 2.64, 41.1], [6.56, 0.57, 41.1], [3.7, 4.7, 41.1], [3.7, 0.59, 41.09], [6.55, 4.69, 41.09], [1.66, 6.12, 40.63], [3.39, 2.63, 39.81], [6.86, 2.64, 39.81], [6.87, 6.12, 39.81], [3.39, 6.12, 39.8], [5.13, 6.12, 38.98], [5.13, 2.64, 38.51], [0.23, 4.7, 38.51], [3.09, 0.57, 38.51], [3.07, 4.69, 38.52], [0.24, 0.58, 38.52], [1.65, 2.63, 38.05], [5.13, 4.38, 37.22], [5.13, 0.89, 37.22], [1.66, 0.89, 37.22], [1.65, 4.38, 37.22], [1.65, 6.12, 36.4], [5.13, 6.12, 35.93], [3.09, 4.06, 35.94], [0.23, 1.21, 35.94], [0.23, 4.07, 35.92], [3.07, 1.2, 35.92], [5.13, 2.63, 35.46], [6.86, 6.12, 34.64], [3.39, 6.12, 34.64], [3.39, 2.63, 34.64], [6.86, 2.64, 34.64], [1.66, 2.63, 33.81], [1.65, 6.12, 33.35], [3.7, 1.21, 33.34], [6.56, 4.06, 33.34], [6.54, 1.2, 33.36], [3.71, 4.07, 33.35], [5.13, 6.12, 32.88], [1.64, 0.9, 32.05], [1.66, 4.35, 32.08], [5.1, 4.37, 32.08], [4.99, 0.88, 32.02], [5.18, 2.64, 31.38], [1.57, 2.64, 30.77], [6.5, 0.66, 30.58], [3.66, 4.59, 30.83], [3.65, 0.6, 30.82], [6.49, 4.68, 30.61], [1.56, 6.14, 30.5], [3.18, 2.69, 29.26], [6.64, 2.7, 29.58], [6.8, 6.19, 29.53], [3.22, 5.88, 29.51], [5.04, 6.04, 28.88], [5.06, 2.32, 28.21], [2.91, 0.46, 28.3], [2.61, 4.63, 28.46], [0.24, 6.65, 27.67], [1.19, 2.36, 27.9], [4.88, 0.49, 27.17], [1.66, 0.9, 27.04], [3.07, 1.3, 25.92]], "relaxed_positions_A": [[2.24, 1.74, 7.5], [4.7, 1.75, 7.49], [6.94, 1.74, 8.38], [3.47, 1.74, 8.3], [0.01, 4.02, 8.59], [6.95, 6.42, 8.58], [3.48, 2.94, 9.21], [3.48, 0.54, 9.2], [0.0, 5.22, 9.43], [3.47, 5.23, 9.7], [1.19, 5.23, 10.34], [5.75, 5.22, 10.33], [5.76, 1.74, 10.57], [1.19, 1.74, 10.57], [3.47, 1.74, 11.38], [0.0, 1.74, 11.45], [3.47, 4.04, 11.78], [3.47, 6.41, 11.78], [0.0, 2.93, 12.33], [0.0, 0.56, 12.34], [3.47, 5.23, 12.67], [6.94, 5.23, 12.63], [4.66, 5.23, 13.54], [2.28, 5.23, 13.54], [2.28, 1.74, 13.67], [4.66, 1.74, 13.67], [0.0, 1.74, 14.53], [3.47, 1.74, 14.55], [0.0, 4.05, 14.87], [0.0, 6.41, 14.87], [3.47, 2.92, 15.43], [3.47, 0.56, 15.43], [0.0, 5.23, 15.76], [3.47, 5.23, 15.77], [1.19, 5.23, 16.63], [5.76, 5.23, 16.63], [5.76, 1.74, 16.76], [1.19, 1.74, 16.76], [3.47, 1.74, 17.62], [0.0, 1.74, 17.64], [3.47, 4.05, 17.96], [3.47, 6.41, 17.96], [0.0, 2.92, 18.52], [0.0, 0.56, 18.52], [3.47, 5.23, 18.85], [0.0, 5.23, 18.86], [4.66, 5.23, 19.72], [2.28, 5.23, 19.72], [2.28, 1.74, 19.85], [4.66, 1.74, 19.85], [-0.0, 1.71, 20.75], [3.47, 1.74, 20.73], [0.04, 4.01, 21.09], [0.04, 6.38, 21.05], [3.46, 2.92, 21.61], [3.47, 0.56, 21.6], [0.07, 5.21, 21.96], [3.56, 5.22, 21.95], [1.28, 5.22, 22.81], [5.85, 5.23, 22.86], [5.68, 1.75, 23.15], [1.08, 1.54, 23.16], [3.36, 1.75, 23.77], [6.86, 1.78, 24.03], [3.62, 4.05, 24.24], [3.61, 6.4, 23.95], [0.03, 3.03, 24.77], [-0.2, 0.68, 25.07], [3.54, 5.33, 24.98], [0.1, 5.26, 25.07], [4.74, 5.5, 25.87], [2.3, 5.43, 25.75], [0.48, 4.47, 48.61], [5.6, 4.23, 47.34], [1.74, 4.64, 47.35], [2.18, 6.24, 46.69], [5.34, 6.1, 46.42], [3.28, 3.63, 46.86], [0.85, 1.63, 46.14], [0.49, 4.4, 46.06], [5.35, 2.8, 45.69], [0.27, 6.63, 45.35], [3.74, 6.46, 45.02], [3.59, 3.0, 45.02], [0.21, 2.76, 44.95], [1.9, 2.95, 44.01], [1.85, 6.41, 43.82], [3.89, 1.46, 43.96], [6.7, 4.28, 43.64], [6.74, 1.38, 43.74], [3.9, 4.44, 44.0], [5.2, 6.41, 43.2], [1.79, 1.15, 42.47], [1.75, 4.69, 42.49], [5.35, 4.66, 42.49], [5.27, 1.16, 42.45], [5.24, 2.92, 41.67], [1.76, 2.92, 41.2], [6.67, 0.85, 41.2], [3.81, 4.98, 41.2], [3.82, 0.87, 41.19], [6.66, 4.97, 41.19], [1.77, 6.4, 40.73], [3.5, 2.92, 39.91], [6.97, 2.92, 39.91], [6.98, 6.4, 39.91], [3.5, 6.4, 39.9], [5.24, 6.4, 39.08], [5.24, 2.92, 38.61], [0.34, 4.98, 38.61], [3.2, 0.86, 38.61], [3.18, 4.97, 38.62], [0.35, 0.87, 38.62], [1.76, 2.92, 38.15], [5.24, 4.66, 37.32], [5.24, 1.18, 37.32], [1.77, 1.18, 37.32], [1.76, 4.66, 37.32], [1.76, 6.4, 36.5], [5.24, 6.4, 36.03], [3.2, 4.34, 36.04], [0.34, 1.5, 36.04], [0.34, 4.35, 36.02], [3.18, 1.48, 36.02], [5.24, 2.92, 35.56], [6.97, 6.4, 34.74], [3.5, 6.4, 34.74], [3.5, 2.92, 34.74], [6.97, 2.92, 34.74], [1.77, 2.92, 33.91], [1.76, 6.4, 33.44], [3.81, 1.49, 33.44], [6.67, 4.34, 33.44], [6.65, 1.48, 33.45], [3.82, 4.35, 33.45], [5.24, 6.4, 32.98], [1.78, 1.21, 32.15], [1.77, 4.64, 32.14], [5.22, 4.65, 32.2], [5.12, 1.17, 32.14], [5.29, 2.93, 31.44], [1.7, 2.91, 30.79], [6.62, 0.94, 30.67], [3.79, 4.88, 30.91], [3.8, 0.85, 30.91], [6.63, 4.97, 30.72], [1.69, 6.44, 30.57], [3.34, 3.0, 29.29], [6.76, 2.99, 29.62], [6.94, 6.48, 29.63], [3.37, 6.19, 29.62], [5.19, 6.28, 28.94], [5.22, 2.55, 28.16], [3.08, 0.78, 28.4], [2.73, 4.98, 28.53], [0.37, 6.96, 27.75], [1.37, 2.68, 27.92], [5.02, 0.67, 27.15], [1.8, 1.14, 27.18], [3.1, 1.33, 25.9]], "largest_force_eV_per_A": 0.139}, "notes_on_the_results": {"warnings": ["In the slab of Gd₂Ti₂O₇, the elements' potentials have shifted from the bulk's by amounts that differ by 0.34 eV, and their mean places its edges.", "Gd₂Ti₂O₇'s bare levels, and so the dipole, are those of its partly filled plane, and may be far from a real surface's. So may the line-up, where the crystals hardly bond."]}, "run_times": ["structure search with the learned potential PET-MAD and D3 (160 atoms): 726 s on 16 vCPUs (AMD EPYC).", "r²SCAN+rVV10 potentials and edges of a bulk crystal in our DFT code (12 atoms): 5 s on 16 vCPUs (AMD EPYC).", "HSE06 band edges of a bulk crystal in our DFT code (12 atoms): 8 s on 16 vCPUs (AMD EPYC).", "r²SCAN+rVV10 potentials and edges of a bulk crystal in our DFT code (22 atoms): 9 s on 16 vCPUs (AMD EPYC).", "HSE06 band edges of a bulk crystal in our DFT code (22 atoms): 91 s on 60 vCPUs (AMD EPYC).", "r²SCAN+rVV10 relaxation of a slab in our DFT code, 4 runs (88 to 160 atoms): 296 to 3,268 s each on 16 vCPUs (Intel Xeon).", "r²SCAN+rVV10 single point of a slab in our DFT code, 4 runs (88 to 160 atoms): 290 to 2,248 s each on 16 vCPUs (Intel Xeon).", "r²SCAN+rVV10 relaxation of a slab in our DFT code (72 atoms): 63 s on 16 vCPUs (Intel Xeon).", "r²SCAN+rVV10 single point of a slab in our DFT code (72 atoms): 131 s on 16 vCPUs (Intel Xeon)."]}